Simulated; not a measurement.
{"property": "how strain changes a point defect's energies", "host": "α-quartz", "formula": "SiO2", "defect": "N on a site of O paired with Sn on a site of Si", "symbol": "N_O–Sn_Si", "method": "Plane-wave PAW DFT, in a supercell of 144 sites with one k-point away from Γ, Gaussian smearing of 0.01 eV and no symmetry, at 0 K and without vibrations, dispersion or spin–orbit coupling. Each charge starts from its own lowest site, structure and spin, which a search of many sites, rebonded shapes and random moves had found in r²SCAN and HSE06, without strain and with an older build. HSE06 relaxed the atoms to 0.005 eV/Å without strain, and to 0.01 at each strain of the series. DD-r²SCAN and r²SCAN each moved the atoms again, without strain. Each method has its own lattice and elastic constants, and its cutoff's middle is 510 eV in HSE06, 570 eV in DD-r²SCAN and 570 eV in r²SCAN. DD-r²SCAN is a dielectric-dependent global hybrid on r²SCAN, whose 41.7% of exact exchange is the inverse of r²SCAN's optical permittivity. G₀W₀ gives only the slope of the host's gap, on r²SCAN's orbitals and lattice and among 4×4×2 k-points, and warned that its gap or screening isn't converged. Each relaxed cell was searched for lower electronic states, with an open shell's net spin held. A strained one starts from the unstrained structure and magnetic order, so another form may come lower under strain. Dipoles come from the stress less the perfect supercell's, averaged over the defect's own symmetry. Charged formation energies have Kumagai and Oba's correction, with r²SCAN's static permittivity and its slope in the strain. Their dipoles take the band edge's own slope, in place of the program's estimated offset.", "known_error": "Against measurements, and as a share of their mean size, HSE06 missed the volumes of 12 dopants in Si, Ge, GaAs and diamond by 20% on average, the pressure shifts of 16 levels in Si, Ge, GaAs and InP by 19%, and the traceless dipoles of 6 defects in Si and diamond by 26%, with every clear sign right. Most of those levels' shifts are largely the band's own. No other host was checked, and so no oxide or nitride.", "definitions": "Strain and stress are positive in tension. The conventional cell's a lies along x and its b in the plane of x and y, and tensors are listed as xx, yy, zz, yz, xz and xy. The elastic dipole is minus the formation energy's slope in the strain, with the atoms' chemical potentials fixed. The relaxation volume is that energy's slope in the pressure, where 1 Å³ is 6.24 meV/GPa. It's the crystal's change of volume at a fixed number of sites. An atom's listed neighbours are only its nearest, and may leave out bonds that are over about a tenth longer. A charged defect's values depend on where its electrons go, and have the Fermi level tied to the valence band's top unless they name the conduction band. Where a strain splits either edge, dipoles and slopes take its mean, while the series takes the highest valence state and the lowest conduction one. Under biaxial strain the crystal is a film on the named plane with a free face, and under uniaxial stress a bar along the named direction with free sides, both by linear elasticity. Slopes are for the printed orientation under each equivalent plane or direction. The series takes at each sign the one that lowers the energy most, as if the defect could turn. Each charge is oriented and turned by itself, so the difference of two charges' printed slopes needn't be a level's. The values hold only for the printed form and its copies under the host's symmetry. Any form on an unlike site or along an unlike bond wasn't strained, though it can lie close in energy and have slopes of the other sign.", "notes": ["In this host relaxation volumes, and the slopes that follow from them, can depend on the supercell's size. In r²SCAN a larger supercell changed 5 of 14 tested states' relaxation volumes in this host by 12 to 26%.", "A charged state's volume from the pressure series' energies is rough in this host. A level that involves a strongly relaxed state can depend on the cell. ", "By the search it can also take the charge +1, +2 and +3, at which it wasn't strained.", "All the methods share a supercell and k-point that needn't have the host's symmetry. Where an unpaired electron has nearly equal orbitals to choose from, that can pick one or turn the dipole."], "host_crystal": {"space_group": "P3_221", "a_b_c_Å": {"HSE06": [4.982, 4.982, 5.467], "DD-r²SCAN": [4.904, 4.904, 5.392], "r²SCAN": [4.919, 4.919, 5.416]}, "volume_per_atom_Å3": {"HSE06": 13.06, "DD-r²SCAN": 12.48, "r²SCAN": 12.61}, "bulk_modulus_GPa": {"HSE06": 32, "DD-r²SCAN": 36, "r²SCAN": 38}, "elastic_constants_in_HSE06_GPa": {"C11": 87, "C12": -3, "C13": 7, "C14": 20, "C24": -20, "C33": 94, "C44": 55, "C56": 20, "C66": 45}, "band_gap_eV": {"HSE06": 7.7, "DD-r²SCAN": 10.63, "r²SCAN": 6.61}, "gap_under_pressure_meV_per_GPa": {"HSE06": 105.0, "DD-r²SCAN": 129.0, "r²SCAN": 93.1, "G₀W₀": 77.2}, "dipole_to_add_per_unit_charge_for_the_conduction_band_in_HSE06_eV": [3.5, 3.5, 3.0, 0.0, 0.0, 0.0]}, "states": [{"charge": 0, "net_spin_μB": 1, "structure_in_HSE06": {"point_group_within_0.04_Å": "1", "in_words": "One N has 1 Si at 1.72 Å and 1 Sn at 1.99 Å, and lies 0.43 Å from a site of O, which in the perfect crystal has 2 neighbours at a mean 1.61 Å. One Sn has 3 O at 1.91 to 1.92 Å and 1 N at 1.99 Å, and lies on a site of Si, which in the perfect crystal has 4 neighbours at a mean 1.61 Å. The host's other largest moves are O by 0.43 Å, O by 0.42 Å and O by 0.32 Å. The largest moments, in μB, are 0.80 on N.", "nearest_atoms_Å": ["N 0.62 -0.24 0.77", "Sn -0.60 0.31 -0.70", "Si 1.03 -1.85 1.18", "O -1.75 1.69 -0.04", "O -1.79 -1.00 -1.44", "O 0.50 0.97 -2.13", "O 2.50 -1.77 1.80"]}, "Bader_charges_and_volumes_in_HSE06": "N -1.32 e and 19.6 Å³; Sn +2.51 e and 13.1 Å³; the perfect host's O -1.68 e and 18.2 Å³; the perfect host's Si +3.35 e and 2.7 Å³", "elastic_dipole_eV": {"HSE06": [0.0, 6.3, 3.0, -0.6, 0.2, -0.8], "DD-r²SCAN": [0.2, 7.3, 3.8, -0.7, 0.5, -1.0], "r²SCAN": [0.6, 7.1, 4.1, -0.4, 0.7, -1.0]}, "relaxation_volume_Å3": {"HSE06": 15.5, "DD-r²SCAN": 16.8, "r²SCAN": 16.5}, "slopes_of_the_formation_energy": {"meV_per_%_of_biaxial_strain": {"(0 0 1)": {"HSE06": -58, "DD-r²SCAN": -69, "r²SCAN": -68}}, "meV_per_%_of_strain_under_uniaxial_stress": {"[1 0 0]": {"HSE06": 2, "DD-r²SCAN": 8, "r²SCAN": 8}, "[1 1 0]": {"HSE06": -35, "DD-r²SCAN": -37, "r²SCAN": -35}, "[0 1 0]": {"HSE06": -51, "DD-r²SCAN": -60, "r²SCAN": -58}}}}, {"charge": -1, "net_spin_μB": 0, "structure_in_HSE06": {"point_group_within_0.1_Å": "1", "in_words": "One Sn has 1 N at 1.89 Å and 3 O at 1.94 to 1.96 Å, and lies 0.26 Å from a site of Si, which in the perfect crystal has 4 neighbours at a mean 1.61 Å. One N has 1 Si at 1.63 Å and 1 Sn at 1.89 Å, and lies 0.66 Å from a site of O, which in the perfect crystal has 2 neighbours at a mean 1.61 Å. The host's other largest moves are O by 0.43 Å, O by 0.40 Å, O by 0.32 Å and O by 0.32 Å.", "nearest_atoms_Å": ["Sn -0.93 -0.18 -0.20", "N 0.87 0.21 0.26", "Si 1.57 -0.50 1.56", "O -1.86 1.36 -0.90", "O -2.23 -0.90 1.06", "O -1.12 -1.52 -1.63", "O 3.12 -0.82 1.10", "O 1.67 0.47 2.88", "O -3.69 3.04 -1.55"]}, "Bader_charges_and_volumes_in_HSE06": "Sn +2.43 e and 13.4 Å³; N -1.90 e and 20.9 Å³", "elastic_dipole_eV": {"HSE06": [7.2, 0.9, 2.1, 1.7, 1.2, -2.2], "DD-r²SCAN": [8.1, 1.5, 2.9, 1.8, 1.5, -2.4], "r²SCAN": [8.0, 1.9, 3.3, 1.6, 1.4, -2.1]}, "relaxation_volume_Å3": {"HSE06": 17.4, "DD-r²SCAN": 19.0, "r²SCAN": 18.9}, "relaxation_volume_with_the_Fermi_level_at_the_conduction_band_Å3": {"HSE06": 0.6, "DD-r²SCAN": -1.6, "r²SCAN": 4.0}, "slopes_of_the_formation_energy": {"meV_per_%_of_biaxial_strain": {"(0 0 1)": {"HSE06": -78, "DD-r²SCAN": -91, "r²SCAN": -91}}, "meV_per_%_of_strain_under_uniaxial_stress": {"[1 0 0]": {"HSE06": -63, "DD-r²SCAN": -69, "r²SCAN": -68}, "[1 1 0]": {"HSE06": 0, "DD-r²SCAN": 6, "r²SCAN": 3}, "[0 1 0]": {"HSE06": -48, "DD-r²SCAN": -53, "r²SCAN": -49}}}}], "levels": [{"transition": "(0/-1)", "notes": ["These charges' lowest forms are different centres, on unlike sites, along unlike axes or with their parts exchanged. So this level and its shifts hold only if the defect can move from one to the other."], "above_the_valence_band_eV": {"HSE06": 3.61, "DD-r²SCAN": 5.53, "r²SCAN": 2.77}, "growth_of_its_distance_from_the_valence_band_meV_per_GPa": {"HSE06": 12, "DD-r²SCAN": 14, "r²SCAN": 15}, "growth_of_its_distance_from_the_conduction_band_meV_per_GPa": {"HSE06": 93, "DD-r²SCAN": 115, "r²SCAN": 78}}], "agreement_of_the_methods": "Each of the defect's volumes and slopes has 3 methods. Of the 12 that aren't close to zero, they differ on the sign of 1 (the volume of the charge -1 at the conduction band), and their range is a median 15% of the largest size. They agree on the order of the charges' volumes.", "series_in_HSE06": {"hydrostatic_pressure": {"volume_change_%": [-1.5, 0.0, 1.5], "pressure_GPa": [0.52, 0.0, -0.45], "band_gap_eV": [7.754, 7.702, 7.649], "charge_0": {"change_in_formation_energy_meV": [49, 0, -44], "mean_distance_from_N_to_its_1_nearest_Si_Å": [1.715, 1.715, 1.716], "mean_distance_from_Sn_to_its_3_nearest_O_Å": [1.914, 1.915, 1.915]}, "charge_-1": {"change_in_formation_energy_meV": [54, 0, -52], "mean_distance_from_Sn_to_its_1_nearest_N_Å": [1.893, 1.893, 1.893], "mean_distance_from_N_to_its_1_nearest_Si_Å": [1.634, 1.634, 1.633]}, "(0/-1)_between_different_centres_above_the_valence_band_eV": [3.619, 3.614, 3.606]}, "biaxial_strain_on_(0 0 1)": {"strain_%": [-2.0, -1.0, 0.0, 1.0, 2.0], "stress_GPa": [-1.82, -0.88, 0.0, 0.78, 1.53], "volume_change_per_unit_strain": 1.85, "band_gap_eV": [7.834, 7.768, 7.702, 7.633, 7.55], "rise_of_the_valence_top_beyond_its_mean_slope_meV": [-1, -1, 0, 4, 21], "charge_0": {"change_in_formation_energy_meV": [124, 60, 0, -56, -107], "mean_distance_from_N_to_its_1_nearest_Si_Å": [1.715, 1.715, 1.715, 1.716, 1.716], "mean_distance_from_Sn_to_its_3_nearest_O_Å": [1.913, 1.914, 1.915, 1.916, 1.916]}, "charge_-1": {"change_in_formation_energy_meV": [163, 80, 0, -78, -160], "mean_distance_from_Sn_to_its_1_nearest_N_Å": [1.891, 1.892, 1.893, 1.894, 1.895], "mean_distance_from_N_to_its_1_nearest_Si_Å": [1.633, 1.634, 1.634, 1.633, 1.633]}, "(0/-1)_between_different_centres_above_the_valence_band_eV": [3.653, 3.633, 3.614, 3.592, 3.56]}, "uniaxial_stress_along_[1 0 0]_unless_another_is_named": {"strain_%": [-1.0, 0.0, 1.0], "stress_GPa": [-0.8, 0.0, 0.8], "volume_change_per_unit_strain": 0.89, "band_gap_eV": [7.733, 7.702, 7.657], "rise_of_the_valence_top_beyond_its_mean_slope_meV": [0, 0, 13], "charge_0": {"direction": ["[1 0 0]", null, "[0 1 0]"], "change_in_formation_energy_meV": [-3, 0, -51], "mean_distance_from_N_to_its_1_nearest_Si_Å": [1.715, 1.715, 1.716], "mean_distance_from_Sn_to_its_3_nearest_O_Å": [1.915, 1.915, 1.916]}, "charge_-1": {"direction": ["[1 1 0]", null, "[1 0 0]"], "change_in_formation_energy_meV": [-1, 0, -78], "mean_distance_from_Sn_to_its_1_nearest_N_Å": [1.893, 1.893, 1.893], "mean_distance_from_N_to_its_1_nearest_Si_Å": [1.634, 1.634, 1.633]}, "(0/-1)_between_different_centres_above_the_valence_band_eV": [3.616, 3.614, 3.586]}}, "run_times": ["HSE06 relaxation and search for lower states of the perfect supercell, in the DFT code (144 atoms): 24 s on one H200.", "HSE06 relaxation and search for lower states, in the DFT code, 2 runs (144 atoms): 29 to 31 s each on one H100.", "HSE06 relaxations and searches for lower states under strain of the perfect supercell, in the DFT code, 2 runs (144 atoms): 36 to 37 s each on one H100.", "HSE06 relaxations and searches for lower states under strain of the perfect supercell, in the DFT code, 3 runs (144 atoms): 38 to 68 s each on one H200.", "HSE06 relaxations and searches for lower states under strain, in the DFT code, 2 runs (144 atoms): 141 to 151 s each on one H100.", "DD-r²SCAN relaxation and search for lower states of the perfect supercell, in the DFT code (144 atoms): 47 s on one H200.", "DD-r²SCAN relaxation and search for lower states, in the DFT code, 2 runs (144 atoms): 38 to 57 s each on one H100.", "r²SCAN relaxation and search for lower states of the perfect supercell, in the DFT code (144 atoms): 97 s on 8 vCPUs (AMD EPYC).", "r²SCAN relaxation and search for lower states, in the DFT code, 2 runs (144 atoms): 156 to 211 s each on 8 vCPUs (AMD EPYC 9755)."]}